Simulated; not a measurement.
{"material": "P6₃/mmc Ti₂AlC(0001) on R-3c Ga₂O₃(01-12)", "family": "metals on semiconductors and insulators", "design": {"substrate": "Ga2O3 R-3c", "film": "Ti2AlC", "fit": 1}, "method": "One abrupt interface between two stoichiometric slabs in vacuum, at 0 K, with the film strained to the substrate. Indices are on the axes of each space group's standard setting. Each crystal was relaxed beforehand in r²SCAN+rVV10 in VASP. The learned potential PET-MAD ranked its faces and endings, and with D3 chose the arrangement, and but for magnetic metals and some other magnets set the film's thinning and inner displacements and each slab's far face, which DFT holds as they are. r²SCAN+rVV10 in our DFT code (PAW, 480 eV, dipole correction) relaxed up to 6 Å on each side of the interface, and the same atoms of each slab alone, for up to three pairs of endings. The values are those of the pair with the highest work of separation less the cost of its two cuts, which is the potential's less what the bare slabs gain in DFT. Band edges are those of the unstrained bulk crystals in HSE06, plus any spin–orbit shift from r²SCAN in VASP, lined up by the atoms' potentials in each slab's middle, and followed to the interface along any field there.", "check_against_measurements": {"summary": "The barriers were compared with published measurements on 249 pairs, whatever face was measured and with a pair's two barriers related by its measured gap, and were 0.45 eV off for electrons and 0.53 for holes (root mean square), with the largest misses on wide gaps. Their differences between two substrates under one metal beat predicting none, though for electrons only narrowly without the gaps of over 5 eV, but those between two metals on one substrate didn't: they were 0.44 eV off against 0.38, though 70% of those measured at 0.2 eV or more had the right sign. The works were compared with those of 62 pairs, mostly from liquid drops on ceramics or glass and then raised by 28% (the median by which the solid metals' calculated surface energies exceed their liquids' measured surface tensions), and were 0.76 J/m² too high on average, most of all on nitrides, SiC and diamond, and their differences were worse than predicting none (1.04 against 0.54 J/m²). The dipole is unchecked. Where two metals' barriers were calculated to differ by 0.65 eV or more, the measured difference was typically a third of that, so a ranking of metals is the calculation's, and may not hold in real contacts. The 25 electron barriers that were calculated at 0.6 eV or less, with 1.5 eV or more for holes, were 0.5 eV too low on average. About a fifth of the library was added after this comparison: most of its magnets, ordered alloys and semimetals, every crystal of over 24 atoms, and those with Pr, Nd or a noble gas. Eleven electron barriers with those metals, seven of them Cr's, were then 0.77 eV off, or 0.43 without Cr on BN, which was 2.2 eV too low. Three more were stopped unfinished.", "properties": {"electron barrier": {"bar": "missed, with an error in a change of substrate of 0.63 eV, against a bar of 0.40 and 1.31 for predicting no change", "least_change_taken_as_resolved": "0.65 eV"}, "hole barrier": {"bar": "missed, with an error in a change of substrate of 0.80 eV, against a bar of 0.40 and 1.71 for predicting no change", "least_change_taken_as_resolved": "0.8 eV"}}, "failed": {"a barrier's change between two metals on one substrate": "an error of 0.44 eV, against a bar of 0.40 and 0.38 for predicting no change", "work of separation": "an error in a change of 1.04 J/m², against a bar of 0.45 and 0.54 for predicting no change"}}, "known_limit": "Against measurements of liquid metals on crystals with a gap, this method's works of separation did worse than predicting no change. They are those of ideal, clean faces, and can be many times the measured ones, above all on diamond, SiC and nitrides. Our DFT code often warns that a k-mesh, which is shifted off Γ, lacks the crystal's symmetry. For 107 bulk crystals with that warning, the HSE06 gaps were within 0.1 eV of VASP's. Its effect on the slabs is untested.", "warnings": ["Nothing tests how far the two crystals would react in time, or whether this interface could be grown. Other faces, endings or oxygen contents can give very different values."], "caution": "Some of these results are doubtful; see the notes after them.", "substrate": {"formula": "Ga2O3", "space_group": "R-3c", "lattice_lengths_A": [4.985, 4.985, 13.421], "face": "(01-12)", "cells_in_the_ending": 1, "outer_planes_before_relaxing": "O₂, Ga₂ at 0.3 Å, O₂ at 1.1 Å, Ga₂ at 1.9 Å", "on_the_relaxed_bare_face": "each element's outermost atom lies at a depth of 0.0 Å for O and 0.4 Å for Ga", "hse06_gap_eV": 4.63, "r2scan_rvv10_gap_without_spin_orbit_coupling_eV": 3.53, "spin_orbit_coupling_included": true, "bare_ionisation_energy_eV": 8.14, "bare_electron_affinity_eV": 3.51}, "film": {"formula": "Ti2AlC", "space_group": "P6_3/mmc", "lattice_lengths_A": [3.052, 3.052, 13.682], "face": "(0001)", "cells_in_the_ending": 1, "outer_planes_before_relaxing": "Ti, C at 1.1 Å, Ti at 2.3 Å", "on_the_relaxed_bare_face": "each element's outermost atom lies at a depth of 0.0 Å for Ti, 1.1 Å for C and 4.6 Å for Al", "note": "The lattice lengths are the unstrained crystal's, and the bare levels the strained film's.", "bare_work_function_eV": 4.81}, "fit": "10 cells of Ti₂AlC(0001) on 3 of Ga₂O₃(01-12), with [1-100] along [01-1-1], in 79.6 Å² and 230 atoms; the film is strained by +0.6% and −2.0% in the plane and +0.4% along its normal", "values": {"electron_barrier_eV": 0.24, "hole_barrier_eV": 4.4, "work_of_separation_J_per_m2": 4.14, "shortest_distance_across_A": 1.97, "interface_dipole_eV": 1.07}, "standard_errors": {"electron_barrier_eV": 0.2, "hole_barrier_eV": 0.2, "interface_dipole_eV": 0.2}, "definitions": {"electron_barrier_eV": "The substrate's conduction edge less the Fermi level.", "hole_barrier_eV": "The Fermi level less the substrate's valence edge.", "work_of_separation_J_per_m2": "The energy to part the interface into two relaxed slabs, with the film still strained.", "shortest_distance_across_A": "The shortest distance between an atom of the substrate and one of the film.", "interface_dipole_eV": "How far joining raises the film's levels against the substrate's, from where a common vacuum level puts them.", "standard_errors": "Rough allowances for tied endings, a field in a slab, charge in r²SCAN's bands or a semimetal's gap on the k-mesh. They aren't statistical, and leave out the method's own error."}, "search": ["the learned potential PET-MAD, with D3's dispersion, relaxed 32 placings of 2 pairs of endings, and has a work of separation of 4.48 J/m² for this one", "Ga₂O₃ ends, before relaxing and in one cell of its face, in O₂, Ga₂ at 0.3 Å, O₂ at 1.1 Å, Ga₂ at 1.9 Å", "Ti₂AlC ends, before relaxing and in one cell of its face, in Ti, C at 1.1 Å, Ti at 2.3 Å"], "other_endings": [], "bonding": "shortest distance across 1.97 Å (Ti–O, the film's atom first); contacts within 1.17 times their covalent radii and 0.7 Å of both atoms' shortest: Ti–O 17.6 per nm² at 1.97–2.23 Å, Ti–Ga 10.1 per nm² at 2.61–2.91 Å", "structure": {"cell_A": [[0.0, 5.32, 0.0], [-14.956, 0.0, 0.0], [0.0, 0.0, 44.8]], "symbols": "O O Ga Ga O O Ga Ga O O O O Ga Ga O O Ga Ga O O O O Ga Ga O O Ga Ga O O O O Ga Ga O O Ga Ga O O O O Ga Ga O O Ga Ga O O O O Ga Ga O O Ga Ga O O O O Ga Ga O O Ga Ga O O O O Ga Ga O O Ga Ga O O O O Ga Ga O O Ga Ga O O O O Ga Ga O O Ga Ga O O O O Ga Ga O O Ga Ga O O O O Ga Ga O O Ga Ga O O O O Ga Ga O O Ga Ga O O O O Ga Ga O O Ga Ga O O O O Ga Ga O O Ga Ga O O Al Ti C Ti Al Ti C Ti Al Ti C Ti Al Ti C Ti Al Ti C Ti Al Ti C Ti Al Ti C Ti Al Ti C Ti Al Ti C Ti Al Ti C Ti Al Ti C Ti Al Ti C Ti Al Ti C Ti Al Ti C Ti Al Ti C Ti Al Ti C Ti Al Ti C Ti Al Ti C Ti Al Ti C Ti Al Ti C Ti", "substrate_atoms": 150, "positions_from_the_learned_potential_A": [[-9.24, 3.52, 7.25], [-8.21, 0.87, 7.25], [-7.65, 2.64, 7.67], [-4.81, 5.3, 7.67], [-5.94, 1.43, 8.23], [-6.52, 4.09, 8.23], [-5.03, 2.93, 9.05], [-7.43, 0.27, 9.05], [-8.26, 2.19, 9.48], [-9.19, 4.85, 9.48], [-6.71, 0.43, 10.83], [-5.75, 3.09, 10.83], [-4.98, 4.99, 11.2], [-7.48, 2.33, 11.2], [-8.46, 3.79, 11.96], [-8.99, 1.13, 11.96], [-7.48, 5.26, 12.72], [-4.99, 2.6, 12.72], [-5.74, 4.5, 13.06], [-6.72, 1.84, 13.06], [-9.21, 2.76, 14.49], [-8.23, 0.1, 14.49], [-7.48, 2.0, 14.83], [-4.99, 4.66, 14.83], [-5.97, 0.81, 15.59], [-6.5, 3.47, 15.59], [-4.99, 2.28, 16.35], [-7.48, 4.94, 16.35], [-8.23, 1.52, 16.69], [-9.21, 4.18, 16.69], [-6.72, 5.1, 18.12], [-5.74, 2.44, 18.12], [-4.99, 4.33, 18.46], [-7.48, 1.67, 18.46], [-8.46, 3.13, 19.22], [-8.99, 0.47, 19.22], [-7.48, 4.6, 19.93], [-5.01, 1.98, 19.98], [-5.74, 3.88, 20.31], [-6.71, 1.19, 20.29], [-9.23, 2.1, 21.7], [-8.22, 4.75, 21.7], [-7.57, 1.28, 21.96], [-5.06, 4.01, 22.08], [-6.01, 0.11, 22.87], [-6.58, 2.82, 22.8], [-6.01, 1.57, 24.11], [-7.51, 4.25, 23.83], [-8.11, 0.89, 23.93], [-9.34, 3.54, 23.93], [-4.25, 3.52, 7.25], [-3.22, 0.87, 7.25], [-2.67, 2.64, 7.67], [-14.78, 5.3, 7.67], [-0.96, 1.43, 8.23], [-1.53, 4.09, 8.23], [-0.04, 2.93, 9.05], [-2.45, 0.27, 9.05], [-3.27, 2.19, 9.48], [-4.2, 4.85, 9.48], [-1.72, 0.43, 10.83], [-0.77, 3.09, 10.83], [-14.95, 4.99, 11.2], [-2.49, 2.33, 11.2], [-3.47, 3.79, 11.96], [-4.01, 1.13, 11.96], [-2.49, 5.26, 12.72], [-0.0, 2.6, 12.72], [-0.76, 4.5, 13.06], [-1.74, 1.84, 13.06], [-4.23, 2.76, 14.49], [-3.25, 0.1, 14.49], [-2.49, 2.0, 14.83], [-0.0, 4.66, 14.83], [-0.98, 0.81, 15.59], [-1.51, 3.47, 15.59], [-0.0, 2.28, 16.35], [-2.49, 4.94, 16.35], [-3.25, 1.52, 16.69], [-4.23, 4.18, 16.69], [-1.74, 5.1, 18.12], [-0.76, 2.44, 18.12], [-0.0, 4.33, 18.46], [-2.49, 1.67, 18.46], [-3.44, 3.14, 19.27], [-3.98, 0.47, 19.32], [-2.46, 4.6, 19.99], [-0.03, 1.95, 19.99], [-0.77, 3.76, 20.4], [-1.72, 1.1, 20.4], [-4.3, 2.24, 21.76], [-3.26, 4.81, 22.11], [-2.73, 1.35, 21.99], [-14.72, 4.01, 21.99], [-0.83, 5.2, 22.92], [-1.66, 2.54, 22.92], [-0.3, 1.49, 23.8], [-2.2, 4.15, 23.8], [-3.45, 1.46, 25.01], [-4.88, 4.14, 25.05], [-14.22, 3.52, 7.25], [-13.19, 0.87, 7.25], [-12.64, 2.64, 7.67], [-9.79, 5.3, 7.67], [-10.93, 1.43, 8.23], [-11.5, 4.09, 8.23], [-10.01, 2.93, 9.05], [-12.42, 0.27, 9.05], [-13.24, 2.19, 9.48], [-14.17, 4.85, 9.48], [-11.7, 0.43, 10.83], [-10.74, 3.09, 10.83], [-9.97, 4.99, 11.2], [-12.47, 2.33, 11.2], [-13.44, 3.79, 11.96], [-13.98, 1.13, 11.96], [-12.46, 5.26, 12.72], [-9.97, 2.6, 12.72], [-10.73, 4.5, 13.06], [-11.71, 1.84, 13.06], [-14.2, 2.76, 14.49], [-13.22, 0.1, 14.49], [-12.46, 2.0, 14.83], [-9.97, 4.66, 14.83], [-10.95, 0.81, 15.59], [-11.48, 3.47, 15.59], [-9.97, 2.28, 16.35], [-12.46, 4.94, 16.35], [-13.22, 1.52, 16.69], [-14.2, 4.18, 16.69], [-11.71, 5.1, 18.12], [-10.73, 2.44, 18.12], [-9.97, 4.33, 18.46], [-12.46, 1.67, 18.46], [-13.47, 3.13, 19.32], [-14.01, 0.48, 19.27], [-12.44, 4.64, 19.98], [-9.97, 1.94, 19.93], [-10.74, 3.85, 20.29], [-11.71, 1.22, 20.31], [-14.19, 2.15, 22.11], [-13.15, 4.9, 21.76], [-12.4, 1.35, 22.08], [-9.89, 3.94, 21.96], [-10.88, 0.16, 22.81], [-11.44, 2.77, 22.87], [-9.95, 1.59, 23.83], [-11.45, 4.23, 24.11], [-12.57, 1.48, 25.05], [-14.0, 4.12, 25.01], [-0.49, 1.52, 37.55], [-1.99, 0.62, 35.31], [-0.5, 5.05, 34.15], [-0.5, 1.5, 32.99], [-2.0, 0.6, 30.74], [-0.51, 1.47, 28.5], [-0.51, 5.03, 27.35], [-2.06, 0.66, 26.18], [-3.49, 1.52, 37.55], [-4.99, 0.62, 35.31], [-3.49, 5.05, 34.15], [-3.49, 1.5, 32.99], [-4.99, 0.6, 30.74], [-3.48, 1.5, 28.53], [-3.45, 5.03, 27.39], [-4.86, 0.55, 26.18], [-1.99, 4.18, 37.55], [-3.49, 3.28, 35.31], [-1.99, 2.39, 34.15], [-1.99, 4.16, 32.99], [-3.49, 3.26, 30.74], [-1.99, 4.13, 28.5], [-1.98, 2.37, 27.35], [-3.51, 3.21, 26.11], [-6.48, 1.52, 37.55], [-7.98, 0.62, 35.31], [-6.48, 5.05, 34.15], [-6.48, 1.5, 32.99], [-7.98, 0.6, 30.74], [-6.5, 1.51, 28.45], [-6.47, 5.08, 27.33], [-7.97, 0.66, 26.03], [-4.98, 4.18, 37.55], [-6.48, 3.28, 35.31], [-4.99, 2.39, 34.15], [-4.99, 4.16, 32.99], [-6.48, 3.26, 30.74], [-4.97, 4.17, 28.52], [-4.96, 2.38, 27.38], [-6.34, 3.37, 26.17], [-9.47, 1.52, 37.55], [-10.97, 0.62, 35.31], [-9.47, 5.05, 34.15], [-9.47, 1.5, 32.99], [-10.97, 0.6, 30.74], [-9.46, 1.5, 28.41], [-9.47, 5.07, 27.22], [-11.11, 0.71, 26.17], [-7.97, 4.18, 37.55], [-9.47, 3.28, 35.31], [-7.98, 2.39, 34.15], [-7.98, 4.16, 32.99], [-9.47, 3.26, 30.74], [-7.99, 4.16, 28.41], [-7.98, 2.41, 27.22], [-9.47, 3.32, 26.03], [-12.46, 1.52, 37.55], [-13.96, 0.62, 35.31], [-12.46, 5.05, 34.15], [-12.46, 1.5, 32.99], [-13.96, 0.6, 30.74], [-12.48, 1.51, 28.52], [-12.49, 5.04, 27.39], [-13.94, 0.55, 26.11], [-10.96, 4.18, 37.55], [-12.46, 3.28, 35.31], [-10.97, 2.39, 34.15], [-10.97, 4.16, 32.99], [-12.46, 3.26, 30.74], [-10.95, 4.17, 28.45], [-10.98, 2.42, 27.33], [-12.58, 3.21, 26.18], [-13.96, 4.18, 37.55], [-0.5, 3.28, 35.31], [-13.96, 2.39, 34.15], [-13.96, 4.16, 32.99], [-0.5, 3.26, 30.74], [-13.97, 4.16, 28.53], [-14.0, 2.37, 27.39], [-0.43, 3.32, 26.17]], "relaxed_positions_A": [[-9.24, 3.52, 7.25], [-8.21, 0.87, 7.25], [-7.65, 2.64, 7.67], [-4.81, 5.3, 7.67], [-5.94, 1.43, 8.23], [-6.52, 4.09, 8.23], [-5.03, 2.93, 9.05], [-7.43, 0.27, 9.05], [-8.26, 2.19, 9.48], [-9.19, 4.85, 9.48], [-6.71, 0.43, 10.83], [-5.75, 3.09, 10.83], [-4.98, 4.99, 11.2], [-7.48, 2.33, 11.2], [-8.46, 3.79, 11.96], [-8.99, 1.13, 11.96], [-7.48, 5.26, 12.72], [-4.99, 2.6, 12.72], [-5.74, 4.5, 13.06], [-6.72, 1.84, 13.06], [-9.21, 2.76, 14.49], [-8.23, 0.1, 14.49], [-7.48, 2.0, 14.83], [-4.99, 4.66, 14.83], [-5.97, 0.81, 15.59], [-6.5, 3.47, 15.59], [-4.99, 2.28, 16.35], [-7.48, 4.94, 16.35], [-8.23, 1.52, 16.69], [-9.21, 4.18, 16.69], [-6.72, 5.1, 18.12], [-5.74, 2.44, 18.12], [-4.99, 4.33, 18.46], [-7.48, 1.67, 18.46], [-8.46, 3.15, 19.16], [-8.99, 0.49, 19.16], [-7.49, 4.59, 19.93], [-5.01, 1.98, 19.99], [-5.74, 3.88, 20.29], [-6.72, 1.2, 20.28], [-9.2, 2.12, 21.63], [-8.25, 4.78, 21.63], [-7.58, 1.26, 21.98], [-5.09, 4.0, 22.09], [-6.02, 0.12, 22.84], [-6.58, 2.84, 22.82], [-6.05, 1.54, 24.13], [-7.49, 4.23, 23.95], [-8.12, 0.9, 23.91], [-9.33, 3.56, 23.91], [-4.25, 3.52, 7.25], [-3.22, 0.87, 7.25], [-2.67, 2.64, 7.67], [-14.78, 5.3, 7.67], [-0.96, 1.43, 8.23], [-1.53, 4.09, 8.23], [-0.04, 2.93, 9.05], [-2.45, 0.27, 9.05], [-3.27, 2.19, 9.48], [-4.2, 4.85, 9.48], [-1.72, 0.43, 10.83], [-0.77, 3.09, 10.83], [-14.95, 4.99, 11.2], [-2.49, 2.33, 11.2], [-3.47, 3.79, 11.96], [-4.01, 1.13, 11.96], [-2.49, 5.26, 12.72], [0.0, 2.6, 12.72], [-0.76, 4.5, 13.06], [-1.74, 1.84, 13.06], [-4.23, 2.76, 14.49], [-3.25, 0.1, 14.49], [-2.49, 2.0, 14.83], [0.0, 4.66, 14.83], [-0.98, 0.81, 15.59], [-1.51, 3.47, 15.59], [0.0, 2.28, 16.35], [-2.49, 4.94, 16.35], [-3.25, 1.52, 16.69], [-4.23, 4.18, 16.69], [-1.74, 5.1, 18.12], [-0.76, 2.44, 18.12], [0.0, 4.33, 18.46], [-2.49, 1.67, 18.46], [-3.44, 3.15, 19.24], [-3.99, 0.48, 19.28], [-2.49, 4.6, 20.05], [-0.0, 1.94, 20.05], [-0.76, 3.79, 20.37], [-1.73, 1.13, 20.37], [-4.28, 2.25, 21.73], [-3.27, 4.82, 21.99], [-2.72, 1.36, 22.0], [-14.73, 4.01, 22.0], [-0.84, 5.2, 22.93], [-1.65, 2.54, 22.92], [-0.3, 1.48, 23.84], [-2.19, 4.14, 23.84], [-3.42, 1.45, 25.06], [-4.87, 4.12, 25.07], [-14.22, 3.52, 7.25], [-13.19, 0.87, 7.25], [-12.64, 2.64, 7.67], [-9.79, 5.3, 7.67], [-10.93, 1.43, 8.23], [-11.5, 4.09, 8.23], [-10.01, 2.93, 9.05], [-12.42, 0.27, 9.05], [-13.24, 2.19, 9.48], [-14.17, 4.85, 9.48], [-11.7, 0.43, 10.83], [-10.74, 3.09, 10.83], [-9.97, 4.99, 11.2], [-12.47, 2.33, 11.2], [-13.44, 3.79, 11.96], [-13.98, 1.13, 11.96], [-12.46, 5.26, 12.72], [-9.97, 2.6, 12.72], [-10.73, 4.5, 13.06], [-11.71, 1.84, 13.06], [-14.2, 2.76, 14.49], [-13.22, 0.1, 14.49], [-12.46, 2.0, 14.83], [-9.97, 4.66, 14.83], [-10.95, 0.81, 15.59], [-11.48, 3.47, 15.59], [-9.97, 2.28, 16.35], [-12.46, 4.94, 16.35], [-13.22, 1.52, 16.69], [-14.2, 4.18, 16.69], [-11.71, 5.1, 18.12], [-10.73, 2.44, 18.12], [-9.97, 4.33, 18.46], [-12.46, 1.67, 18.46], [-13.46, 3.14, 19.28], [-14.01, 0.49, 19.24], [-12.44, 4.64, 19.99], [-9.96, 1.93, 19.93], [-10.73, 3.86, 20.28], [-11.71, 1.22, 20.29], [-14.18, 2.16, 21.99], [-13.17, 4.91, 21.73], [-12.36, 1.34, 22.09], [-9.87, 3.92, 21.98], [-10.87, 0.18, 22.82], [-11.43, 2.78, 22.84], [-9.96, 1.57, 23.95], [-11.4, 4.2, 24.13], [-12.58, 1.46, 25.07], [-14.03, 4.11, 25.06], [-0.49, 1.49, 37.61], [-1.99, 0.58, 35.37], [-0.5, 5.02, 34.2], [-0.5, 1.47, 33.05], [-1.99, 0.57, 30.79], [-0.49, 1.45, 28.54], [-0.51, 5.01, 27.39], [-2.07, 0.65, 26.25], [-3.48, 1.49, 37.61], [-4.98, 0.58, 35.37], [-3.49, 5.02, 34.2], [-3.49, 1.47, 33.05], [-4.99, 0.57, 30.79], [-3.48, 1.48, 28.59], [-3.46, 5.0, 27.42], [-4.85, 0.51, 26.21], [-1.99, 4.15, 37.61], [-3.49, 3.24, 35.37], [-1.99, 2.36, 34.2], [-1.99, 4.13, 33.05], [-3.49, 3.23, 30.79], [-2.0, 4.11, 28.54], [-1.98, 2.36, 27.39], [-3.53, 3.16, 26.18], [-6.48, 1.49, 37.61], [-7.98, 0.58, 35.37], [-6.48, 5.02, 34.2], [-6.48, 1.47, 33.05], [-7.98, 0.57, 30.79], [-6.49, 1.5, 28.48], [-6.48, 5.07, 27.35], [-7.97, 0.64, 26.12], [-4.98, 4.15, 37.61], [-6.48, 3.24, 35.37], [-4.98, 2.36, 34.2], [-4.98, 4.13, 33.05], [-6.48, 3.23, 30.79], [-4.98, 4.15, 28.57], [-4.96, 2.36, 27.42], [-6.33, 3.36, 26.23], [-9.47, 1.49, 37.61], [-10.97, 0.58, 35.37], [-9.47, 5.02, 34.2], [-9.47, 1.47, 33.05], [-10.97, 0.57, 30.79], [-9.47, 1.49, 28.46], [-9.47, 5.05, 27.25], [-11.12, 0.7, 26.23], [-7.97, 4.15, 37.61], [-9.47, 3.24, 35.37], [-7.98, 2.36, 34.2], [-7.98, 4.13, 33.05], [-9.47, 3.23, 30.79], [-7.98, 4.15, 28.46], [-7.98, 2.39, 27.25], [-9.48, 3.3, 26.12], [-12.46, 1.49, 37.61], [-13.96, 0.58, 35.37], [-12.46, 5.02, 34.2], [-12.46, 1.47, 33.05], [-13.96, 0.57, 30.79], [-12.46, 1.49, 28.57], [-12.49, 5.01, 27.42], [-13.92, 0.5, 26.18], [-10.96, 4.15, 37.61], [-12.46, 3.24, 35.37], [-10.97, 2.36, 34.2], [-10.97, 4.13, 33.05], [-12.46, 3.23, 30.79], [-10.96, 4.16, 28.48], [-10.97, 2.41, 27.35], [-12.6, 3.17, 26.21], [-13.95, 4.15, 37.61], [-0.5, 3.24, 35.37], [-13.96, 2.36, 34.2], [-13.96, 4.13, 33.05], [-0.5, 3.23, 30.79], [-13.96, 4.14, 28.59], [-13.99, 2.34, 27.42], [-0.42, 3.31, 26.25]], "largest_force_eV_per_A": 0.036}, "notes_on_the_results": {"warnings": ["The Fermi level has reached r²SCAN's own conduction band, whose carriers hold it back, so the barriers are less sure. The edges are read just behind the relaxed atoms.", "The joined cell has rearranged, moving an atom of O in Ga₂O₃ by 1.4 Å, and another search could end elsewhere.", "The crystals have begun to react or mix, and the values include that. These atoms have lost at least half of their shortest bonds to their own crystal, and are bonded to the other: 4 O of Ga₂O₃ (from Ga to Ti)."]}, "run_times": ["structure search with the learned potential PET-MAD and D3 (230 atoms): 575 s on 16 vCPUs (AMD EPYC).", "r²SCAN+rVV10 potentials and edges of a bulk crystal in our DFT code (10 atoms): 5 s on 16 vCPUs (AMD EPYC).", "HSE06 band edges of a bulk crystal in our DFT code (10 atoms): 7 s on 16 vCPUs (AMD EPYC).", "r²SCAN+rVV10 relaxation of a slab in our DFT code, 3 runs (80 to 230 atoms): 121 to 972 s each on 16 vCPUs (AMD EPYC).", "r²SCAN+rVV10 single point of a slab in our DFT code, 3 runs (80 to 230 atoms): 60 to 426 s each on 16 vCPUs (AMD EPYC, Intel Xeon)."]}